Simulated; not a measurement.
{"property": "nucleation of a metal on a surface: a small cluster, flat against heaped", "metal": "Al", "atoms": 4, "substrate": "bare rutile TiO₂(110)", "series": ["Al clusters on bare rutile TiO₂(110), by the number of atoms", "Clusters of 4 atoms on bare rutile TiO₂(110), by the metal", "Clusters of 4 Al atoms, by the substrate"], "slab": "The slab was cut from the bulk crystal, with 3 trilayers, of which the lowest is held. Its back has split water, which stands in for the crystal below. Its cell has 126 atoms. Binding on this face swings with the number of layers. The slab's highest filled level lies in its lower half, about 0.3 eV inside the upper half's gap.", "method": "Plane-wave PAW DFT, with a dipole correction, a 2×2 k-mesh and 0.03 eV of Gaussian smearing, from which the energies are extrapolated to none. r²SCAN+rVV10 (cutoff 570 eV) chose the structures. PBEsol (510 eV) and rev-vdW-DF2 (510 eV) relaxed those again wherever they give a value, with no wider search. All are on r²SCAN+rVV10's lattice. HSE06+D3(BJ) (510 eV) gives single points on r²SCAN+rVV10's structures. In the DFT code each final energy had a search for lower electronic states with collinear spins, which doesn't try every magnetic order. There is no spin–orbit, zero-point or thermal term, and no vibrations were calculated. The free atom is in each method's lowest state, which needn't be the real atom's.", "search": "The learned potentials PET-MAD-S v1.6.0 and PET-OMat-S v1.0.0 (with D3) and a third one relaxed 562 random, grown and altered starts, some of them as deep as the lone adatom, and any that split or came within 4.3 Å of its periodic image was dropped. r²SCAN+rVV10 at 450 eV on a 1×1 k-mesh shifted off Γ began to relax 25 of their low structures, and went on with 9, of which 5 had the full settings. A potential also chose some of the relaxations' steps, but every structure here ends on DFT's own forces (at most 0.06 eV/Å, or 0.08 in the other relaxed methods). The lone adatom was relaxed from a structure that another search had found.", "definitions": "A cluster is heaped if an atom sits on top of others, or stands over 1.2 Å above one and clearly further from the slab, so an upright one counts. Any other is called flat, and can be tilted, puckered or even three-dimensional. Either may be a saddle. One under which a bond of the slab has parted counts apart, as reacted. Reactions, alloying and defects weren't searched for. But for their difference, the energies are of the lower of flat and heaped, and a positive binding is a gain.", "known_errors": "This method missed our own marks against measurements. In r²SCAN+rVV10, dimers' binding on metals had a median error of 47% (0.09 eV; always guessing the measured median gives 34%), too strong in 6 of 14, with the right sign in 10 of 11 changes over 0.1 eV. Lone atoms' binding, nearly all on metals, had a median error of 26% (0.53 eV; always guessing the measured median gives 15%), too strong in 21 of 26, with the right sign in 48 of 62 changes over 0.1 eV. Whether the flat cluster of six is the lower gave the observed wetting in 50 of 59 pairs, and wrongly said 'wets' in 9 and 'does not wet' in 0, while guessing that metals alone are wetted gets 50. No nitride, silica or passivated face was among these. A search of twice the effort from another seed, on 25 random pairs of this sort, ended over 0.1 eV lower for 8 of 129 structures and as much higher for 1 (by at most 1.2 eV, or 11% of that one's binding against free atoms). It found 6 forms that the first hadn't, and missed 3. With a denser mesh (and a metal one layer thicker) or a wider sheet, the binding per atom of 12 clusters of four against free atoms moved by at most 0.09 eV (2%). Heaped less flat moved by at most 0.11 eV (10% of its mean size), but for one case whose new search missed the lowest heap, by 2.0 eV.", "doubts": ["Some of these results are doubtful; see the notes after them."], "energies_eV": {"heaped less flat, for the whole cluster (positive if flat is lower)": {"r²SCAN+rVV10": 3.1, "PBEsol": 3.12, "rev-vdW-DF2": 2.51, "HSE06+D3(BJ)": 5.05}, "binding per atom, against lone adatoms": {"r²SCAN+rVV10": -0.36, "PBEsol": -0.56, "rev-vdW-DF2": -0.46, "HSE06+D3(BJ)": 0.29}, "binding of the last atom, against a lone adatom": {"r²SCAN+rVV10": -0.63, "PBEsol": -0.93, "rev-vdW-DF2": -0.7}, "energy per atom over the bulk metal": {"r²SCAN+rVV10": -0.94, "PBEsol": -0.83, "rev-vdW-DF2": -0.86}, "binding per atom, against free atoms": {"r²SCAN+rVV10": 4.68, "PBEsol": 4.64, "rev-vdW-DF2": 4.21, "HSE06+D3(BJ)": 5.06}, "binding against two clusters, of 2 and 2 atoms": {"r²SCAN+rVV10": -1.27, "PBEsol": -1.61, "rev-vdW-DF2": -1.27, "HSE06+D3(BJ)": -0.48}}, "agreement_on_the_sign": {"heaped less flat, for the whole cluster (positive if flat is lower)": "all 4 methods agree", "binding per atom, against lone adatoms": "the methods disagree"}, "structures_in_r²SCAN+rVV10": {"surface_cell_ang": [[10.97, 0.0], [3.31, 10.46]], "flat": {"shape": "planar", "raised_atoms": 0, "distances_between_neighbours_ang": [2.91, 2.91, 2.94, 2.94], "each_atom's_nearest_in_the_slab_ang": ["O 1.80, O 1.82, O 1.86, O 1.90, O 1.99, O 2.07", "O 1.80, O 1.82, O 1.86, O 1.90, O 2.00, O 2.07", "O 1.80, O 1.82, O 1.86, O 1.90, O 2.00", "O 1.80, O 1.82, O 1.86, O 1.90, O 2.00, O 2.07"], "heights_over_the_clean_slab's_highest_atom_but_H_ang": [-2.64, -2.65, -2.65, -2.64], "largest_move_of_a_slab_atom_but_H_ang": 0.82, "bader_charge_e": 10.33, "atoms'_Hirshfeld_moments_muB": [0.0, 0.0, 0.0, 0.0], "moment_of_the_cell_muB": 5.7, "work_function_eV": 4.54, "binding_within_the_cluster_lifted_off_and_frozen_eV": 5.81, "binding_of_that_frozen_cluster_to_the_slab_eV": 12.92, "distance_to_its_periodic_image_ang": 6.9, "atoms_from_its_middle_ang": ["Al -0.31 -2.04 0.00", "Al 2.04 -0.33 0.00", "Al 0.31 2.05 0.00", "Al -2.04 0.33 0.00"], "nearest_slab_atoms_ang": ["O -1.98 0.13 -1.79", "O 0.47 1.93 -1.79", "O -0.48 -1.93 -1.79", "O 1.98 -0.13 -1.80", "O 0.10 2.42 1.77", "O 2.33 -0.64 1.77", "O -2.33 0.64 1.78", "O -0.10 -2.42 1.77", "O -2.05 -1.50 0.38", "O 2.05 1.50 0.37", "O 1.58 -2.16 -0.22", "O -1.58 2.16 -0.21", "O -0.38 -4.00 -0.40", "O 3.93 -0.84 -0.41", "O 0.38 4.00 -0.40", "O -3.93 0.85 -0.40", "O 0.00 0.00 0.13", "Ti 0.72 -3.63 -2.05", "Ti -0.71 3.63 -2.06", "Ti -3.24 1.78 -2.05", "Ti 3.25 -1.77 -2.06", "Ti -1.28 -0.94 2.40", "Ti 1.28 0.94 2.39", "Ti 0.50 4.49 1.41", "Ti -0.50 -4.50 1.41", "Ti 4.44 -0.88 1.40", "Ti -4.44 0.87 1.41", "Ti -2.02 2.76 1.70", "Ti 2.02 -2.76 1.69", "Ti 0.00 0.00 -2.13", "Ti 2.50 1.84 -2.06", "Ti -2.51 -1.83 -2.06", "O 2.78 3.68 -1.62", "O 4.34 1.55 -1.63", "O -4.35 -1.55 -1.62", "O -2.79 -3.68 -1.63"]}, "heaped": {"shape": "three-dimensional", "raised_atoms": 1, "distances_between_neighbours_ang": [2.53, 2.61, 2.69, 2.84], "each_atom's_nearest_in_the_slab_ang": ["O 1.81, O 1.86, O 1.92", "Ti 3.34", "O 1.84, O 1.85, O 1.88", "O 1.80, O 1.84, O 1.89"], "heights_over_the_clean_slab's_highest_atom_but_H_ang": [0.7, 1.92, 0.73, 0.7], "largest_move_of_a_slab_atom_but_H_ang": 0.45, "bader_charge_e": 4.77, "atoms'_Hirshfeld_moments_muB": [0.0, 0.5, 0.0, 0.0], "moment_of_the_cell_muB": 4.5, "work_function_eV": 4.25, "binding_within_the_cluster_lifted_off_and_frozen_eV": 5.82, "binding_of_that_frozen_cluster_to_the_slab_eV": 9.8, "distance_to_its_periodic_image_ang": 6.8, "atoms_from_its_middle_ang": ["Al 1.74 -0.56 -0.31", "Al -0.33 0.23 0.91", "Al -0.60 -2.16 -0.28", "Al -0.81 2.49 -0.31"], "nearest_slab_atoms_ang": ["O -2.47 2.70 -0.97", "O 3.42 -0.75 -0.97", "O 1.14 -2.24 -0.85", "O -0.30 4.17 -0.86", "O -1.06 -3.88 -0.82", "O -1.15 -1.74 -2.04", "O -0.23 1.99 -2.04", "O 1.29 0.03 -2.08", "Ti 2.56 -1.74 -2.49", "Ti 0.01 -3.56 -2.40", "Ti -1.52 3.81 -2.46", "Ti -0.78 0.13 -2.40", "Ti 1.73 1.91 -2.46", "Ti -3.18 -1.66 -2.43"]}}, "states_in_HSE06+D3(BJ)": {"flat": {"moment_of_the_cell_muB": 6.0, "highest_filled_and_lowest_empty_level_on_the_mesh_from_the_vacuum_eV": [-4.96, -4.88]}, "heaped": {"moment_of_the_cell_muB": 5.0, "work_function_eV": 3.98}, "clean slab": {"band_edges_from_the_vacuum_on_a_2x2_mesh_through_Gamma_eV": [-8.27, -4.88]}, "D3's_part_of_heaped_less_flat_which_can_jump_with_coordination_eV": 0.55}, "lone_adatom": {"binding_against_the_free_atom_eV": {"r²SCAN+rVV10": 5.04, "PBEsol": 5.2, "rev-vdW-DF2": 4.66, "HSE06+D3(BJ)": 4.77}, "in_r²SCAN+rVV10": {"each_atom's_nearest_in_the_slab_ang": ["O 1.78, O 1.81, O 1.85, O 1.86, O 2.04"], "heights_over_the_clean_slab's_highest_atom_but_H_ang": [-2.83], "largest_move_of_a_slab_atom_but_H_ang": 0.32, "bader_charge_e": 2.58, "atoms'_Hirshfeld_moments_muB": [0.0], "moment_of_the_cell_muB": 2.0, "work_function_eV": 5.0}}, "free_atom's_unpaired_electrons": {"r²SCAN+rVV10": 1.0, "PBEsol": 1.0, "rev-vdW-DF2": 1.0, "HSE06+D3(BJ)": 1.0}, "bulk_metal_cohesive_energy_eV": {"r²SCAN+rVV10": 3.74, "PBEsol": 3.81, "rev-vdW-DF2": 3.35}, "clean_slab_in_r²SCAN+rVV10": {"band_edges_from_the_vacuum_on_a_2x2_mesh_through_Gamma_eV": [-7.53, -5.3]}, "other_runs": "Those of the lone adatom, the clean slab and the other references are in this pair's record of two atoms, and each smaller cluster's in its own.", "notes_on_the_results": {"doubts": ["The lone adatom lies 2.8 Å below the slab's highest atom but H, and so in the surface or a hollow of it.", "An atom of the flat cluster of 3 lies 2.8 Å below the slab's highest atom but H, and so in the surface or a hollow of it.", "An atom of the flat cluster lies 2.6 Å below the slab's highest atom but H, and so in the surface or a hollow of it.", "The cluster that the energies use lies wholly beneath the slab's top layer, so they say nothing of how the metal binds to this surface or wets it.", "The flat cluster lies down in the surface or beneath it, and the heaped one higher, so heaped less flat compares two places, and isn't a preference of shape.", "The lone adatom is only metastable. A separate search found one that stretches or opens a bond of the surface, and is more strongly bound by 0.28 eV in r²SCAN+rVV10 (5% of its binding).", "The program questioned the state or energy of the lone adatom in PBEsol (unconfirmed_state), the lone adatom in rev-vdW-DF2 (unconfirmed_state), the lone adatom in HSE06+D3(BJ) (unconfirmed_state) and the heaped cluster in HSE06+D3(BJ) (excitonic_instability)."]}, "run_times": ["relaxations with a learned potential, and not DFT, 5 runs (130 atoms): 3 to 34 s each on one shared H100.", "search for a cluster's structures on the learned potential PET-MAD-S v1.6.0 (130 atoms): 744 s on 8 vCPUs (Intel Xeon).", "search for a cluster's structures on the learned potential PET-OMat-S v1.0.0 (130 atoms): 1,099 s on 8 vCPUs (AMD EPYC).", "r²SCAN+rVV10 points of a first look at a cluster, in the DFT code, 11 runs (130 atoms): 166 to 862 s each on 8 vCPUs (AMD EPYC, AMD EPYC 9755, Intel Xeon).", "r²SCAN+rVV10 points of a first look at a cluster (first steps chosen on PET-MAD-S v1.6.0, corrected to them), in the DFT code, 4 runs (130 atoms): 204 to 635 s each on 8 vCPUs (AMD EPYC, AMD EPYC 9755, Intel Xeon).", "r²SCAN+rVV10 points of a first look at a cluster (first steps chosen on PET-OMat-S v1.0.0, corrected to them), in the DFT code, 2 runs (130 atoms): 266 to 591 s each on 8 vCPUs (AMD EPYC, Intel Xeon).", "r²SCAN+rVV10 points that relax a cluster (first steps chosen on PET-OMat-S v1.0.0, corrected to them), in the DFT code (130 atoms): 554 s on 8 vCPUs (AMD EPYC).", "r²SCAN+rVV10 points that relax a cluster (first steps chosen on PET-MAD-S v1.6.0, corrected to them), in the DFT code (130 atoms): 1,006 s on 8 vCPUs (AMD EPYC).", "r²SCAN+rVV10 points that relax a cluster, in the DFT code (130 atoms): 2,040 s on 8 vCPUs (Intel Xeon).", "r²SCAN+rVV10 points that relax a cluster, with the search for lower states (first steps chosen on PET-OMat-S v1.0.0, corrected to them), in the DFT code (130 atoms): 852 s on 16 vCPUs (AMD EPYC).", "r²SCAN+rVV10 points that relax a cluster, with the search for lower states (first steps chosen on PET-MAD-S v1.6.0, corrected to them), in the DFT code (130 atoms): 1,902 s on 16 vCPUs (AMD EPYC).", "search for a cluster's structures at the lone adatom's depth, on the learned potential PET-MAD-S v1.6.0, 2 runs (130 atoms): 197 to 211 s each on 16 vCPUs (AMD EPYC).", "search for a cluster's structures at the lone adatom's depth, on the learned potential PET-OMat-S v1.0.0, 2 runs (130 atoms): 123 to 148 s each on 16 vCPUs (Intel Xeon).", "r²SCAN+rVV10 points of a first look at a cluster (first steps chosen on PET-MAD-S v1.6.0, corrected to them), in the DFT code, 4 runs (130 atoms): 32 to 51 s each on one H100.", "r²SCAN+rVV10 points of a first look at a cluster (first steps chosen on PET-OMat-S v1.0.0, corrected to them), in the DFT code, 3 runs (130 atoms): 32 to 43 s each on one H100.", "r²SCAN+rVV10 points that relax a cluster (first steps chosen on PET-OMat-S v1.0.0, corrected to them), in the DFT code, 3 runs (130 atoms): 35 to 78 s each on one H100.", "r²SCAN+rVV10 points that relax a cluster (first steps chosen on PET-MAD-S v1.6.0, corrected to them), in the DFT code, 3 runs (130 atoms): 74 to 110 s each on one H100.", "r²SCAN+rVV10 points that relax a cluster, with the search for lower states (first steps chosen on PET-OMat-S v1.0.0, corrected to them), in the DFT code, 2 runs (130 atoms): 77 to 81 s each on one H100.", "r²SCAN+rVV10 points that relax a cluster, with the search for lower states (first steps chosen on PET-MAD-S v1.6.0, corrected to them), in the DFT code (130 atoms): 81 s on one H100.", "PBEsol points that relax a cluster, with the search for lower states (first steps chosen on PET-OMat-S v1.0.0, corrected to them), in the DFT code (130 atoms): 91 s on one H100.", "rev-vdW-DF2 points that relax a cluster, with the search for lower states (first steps chosen on PET-OMat-S v1.0.0, corrected to them), in the DFT code (130 atoms): 54 s on one H100.", "HSE06+D3(BJ) single point of a cluster on its slab, with the search for lower states, in the DFT code (130 atoms): 129 s on one H100.", "r²SCAN+rVV10 single points of a cluster lifted off its slab, with the search for lower states, in the DFT code (4 atoms): 19 s on one H100.", "PBEsol points that relax a cluster, with the search for lower states (first steps chosen on PET-MAD-S v1.6.0, corrected to them), in the DFT code (130 atoms): 1,383 s on 16 vCPUs (Intel Xeon).", "rev-vdW-DF2 points that relax a cluster, with the search for lower states (first steps chosen on PET-MAD-S v1.6.0, corrected to them), in the DFT code (130 atoms): 1,242 s on 16 vCPUs (Intel Xeon).", "HSE06+D3(BJ) single point of a cluster on its slab, with the search for lower states, in the DFT code (130 atoms): 7,533 s on 32 vCPUs (AMD EPYC).", "r²SCAN+rVV10 single points of a cluster lifted off its slab, with the search for lower states, in the DFT code (4 atoms): 843 s on 8 vCPUs (Intel Xeon)."]}